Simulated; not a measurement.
{"film": "amorphous InGaZnO₄ of low density (4.75 g/cm³)", "defect": "an added N₂ molecule", "series": "N₂ molecules in amorphous InGaZnO₄ of low density (4.75 g/cm³), from site to site", "method": "Plane-wave PAW DFT in our DFT code, at the one k-point (¼, ¼, ¼) and at the film's own fixed lattice. r²SCAN found the structures, with the middle of a smooth cutoff at 330 eV in the searches and then at 540 eV. HSE06, DD-PBE0 and HISS are single points at those structures, at 510 eV. DD-PBE0 has 1/ε∞ = 0.337 of exact exchange, by the film's calculated ε∞, and HISS is a double range-separated hybrid. An even number of electrons was relaxed without spin, and then tested for a lower magnetic state in r²SCAN, but not in the hybrids. \"HSE06, relaxed\" is no single point, but has each structure converged again in HSE06. At each charge DFT relaxed starting structures about the site. Where a first round of those gave a form of the wanted sort, with an even number of electrons, a learned potential proposed more. The lowest form of that sort was taken, which needn't be the lowest in the cell. Where hops were searched, it then settled, step by step, into any lower minimum that it reaches with its charge kept, either over less than 0.2 eV or, if that minimum is no hop away, by a way no higher than its lowest hop. The film wasn't annealed about it. Only whole, neutral N₂ was searched. The first starts lay within about 3.5 Å of the chosen O, and were followed wherever they relaxed to. No dispersion correction was added, which would lower a molecule's energy in the film. Its turning and rattling are treated as harmonic vibrations, which is crude in a wide void. A formation energy counts from the free molecule at rest. The edges are from a 2×2×2 mesh through Γ. Electrons that spread over more than a quarter of the atoms are the band's, and give no value. Atoms' charges and spins, lengths and harmonic wavenumbers are r²SCAN's, the last with all but the defect's own atoms held. A free energy adds the ideal gases, those atoms' modes and an O₂'s spin states, less the chosen O's three modes for each O of the film that those atoms include or replace, and no other change in the film's vibrations or edges. To see whether the glass itself had relaxed, each of r²SCAN's forms was undone and relaxed, which can miss a gain. A form one hop away wasn't, and may include one. It's the end of a hop that was recorded, and others may end lower. In, Ga and Zn count as bonded to O, F or N within 2.65, 2.35 and 2.5 Å, and to Cl within 0.35 more. Two anions are bonded within 2.1 Å, or 2.3 with Cl. A metal's count of O leaves out an added O₂. Its bond to O is broken or made if it passes that length by 0.15 Å on both sides. Coordinates are in Å from the middle of the defect's anions, or from the O that has most of a lone hole, as are a form's distances to the chosen site and to other forms. The film's change leaves out any atom that is added or taken out, with its bonds.", "film's_making": "The film is modelled by 8 cubic, periodic and stoichiometric cells of 168 atoms, with no surface and no hydrogen of their own. A learned potential cooled each from a melt, at 10 K/ps from 1,900 to 700 K, in a swollen box that it then released, which left it less dense, with wider voids. r²SCAN relaxed the cells to zero pressure, though a cube keeps a shear stress of about 1 GPa, and aged them: it put a vacancy (neutral, and +2) or a proton at each O, or a hydride beside each metal atom, relaxed, undid that and relaxed again, and kept any form that was over 0.04 eV lower with no O–O or metal–metal bond. A wider search can still find lower ones. A sputtered or ALD film isn't made so, and its structure may differ.", "known_errors": "At 30 sites of ten such defects in three compositions, r²SCAN's search was repeated with up to twice the starts and other random shakes. Of their 55 forms, 51 kept their energy within 0.05 eV. The other four differed by 0.3 to 0.5 eV (20 to 35% of r²SCAN's mean gap), two each way, so a search can miss a lower form. In cells four times as large, relaxed again in r²SCAN at the lower cutoff and with no new search, 55 formation energies moved by 0.13 eV, and 39 levels by 0.12 (root mean squares; both about 9% of that gap). Those of charged added O, of two holes and of two trapped electrons moved by up to 0.5. At the same structures, 16 r²SCAN levels differed in VASP by 0.04 eV, and 47 formation energies by 0.08 (root mean squares; 3 and 6% of that gap).", "lab_check": "No energy or level of this defect in an amorphous film was compared with a measurement, so those and their trends with composition are unchecked.", "cell": {"atoms": "In24 Ga24 Zn24 O96", "side_Å": 13.71, "film's_density_g/cm³": 4.75}, "site": "cell 4, site 77, an O that was chosen beside its cell's widest void", "cell's_gap_eV": {"r²SCAN": 1.08, "HSE06": 2.24, "DD-PBE0": 3.78, "HISS": 3.04, "HSE06, relaxed": 2.31}, "charges": [{"charge": "0", "starting_structures": "27", "it_is": "an N₂ molecule", "bonds": ["N–N at 1.093 Å"], "its_anions": [{"atom": "N", "its_metals_(and_how_many_O_each_has)": "none", "Bader_charge_e": -0.07}, {"atom": "N", "its_metals_(and_how_many_O_each_has)": "none", "Bader_charge_e": 0.06}], "from_the_chosen_site_Å": 3.71, "film's_change": {"furthest_move": "Zn by 0.12 Å"}, "atoms_within_3.5_Å_xyz": "N 0.11 0.38 -0.37; N -0.11 -0.38 0.37; O 1.26 -1.43 -2.27; Zn 0.16 2.29 -2.00; Zn -1.88 2.68 0.82; O -0.83 3.33 -0.65", "its_own_atoms'_wavenumbers_cm⁻¹": [2418, 166, 108, 95, 64, 32], "formation_energy_eV": {"r²SCAN": -0.2, "HSE06": -0.01, "DD-PBE0": -0.02, "HISS": -0.05}, "to_add_for_a_free_energy_eV": {"against": "1 bar of N₂", "100 °C": 0.47}}], "notes": ["At charge 0, relaxing in HSE06 led to another structure, with a move of 0.8 Å, so that has no value."], "note_on_the_runs": "A run of rough relaxations has up to four, with the time of all and the steps of the longest.", "run_times": ["rough r²SCAN relaxations of a search, in our DFT code, 8 runs (168 to 170 atoms): 98 to 1,758 s each on 4 vCPUs (AMD EPYC, Intel Xeon).", "relaxations with a learned potential, and not DFT (170 atoms): 5 s on one shared H100.", "r²SCAN relaxation and single point, in our DFT code (170 atoms): 278 s on 8 vCPUs (AMD EPYC).", "single points in HSE06, DD-PBE0, HISS, with the search for lower states, in our DFT code, 2 runs (168 to 170 atoms): 44 to 50 s each on one H100.", "HSE06 relaxation and single point, in our DFT code, 2 runs (168 to 170 atoms): 27 to 38 s each on one H100.", "r²SCAN force constants by finite differences, in our DFT code, 2 runs (168 to 170 atoms): 694 to 923 s each on 8 vCPUs (Intel Xeon).", "the molecule N₂ in each method, with its modes, in our DFT code (2 atoms): 230 s on 8 vCPUs (AMD EPYC).", "rough r²SCAN relaxations of a search, in our DFT code (168 atoms): 8 s on one H200.", "r²SCAN relaxation and single point, in our DFT code (168 atoms): 14 s on one H200.", "single points in r²SCAN, HSE06, DD-PBE0, HISS, with the search for lower states, in our DFT code (168 atoms): 135 s on one H200.", "single points in HSE06, with the search for lower states, in our DFT code (168 atoms): 42 s on one H200."]}